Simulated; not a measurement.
{"series": "Adsorption of SiH4 on bare HfO₂, beyond DFT", "what_changes": "its form and face", "about": "These values are gathered from the members' own records, and the series may have further members that aren't given here. A pair of members is compared in the methods that have both. The methods disagree on it if two put it in opposite orders, each by more than any stated margin, and it's otherwise too close to tell if one is within that margin. Signs are counted likewise. A percentage is null where the mean size is within the margin. Agreement between methods doesn't show that they're right.", "quantities": [{"quantity": "adsorption energy, in eV", "methods_and_checks": ["Plane-wave PAW DFT, with one adsorbate in a periodic slab's cell. A learned potential proposed the poses, r²SCAN+rVV10 relaxed the best, and the other functionals took its lowest structure, which they relaxed again on metals and left as it was elsewhere, so another form may be lower in them. Each value is for the lowest structure found in which the adsorbate stays whole, counted from the clean slab and the free adsorbate, and is negative for binding. A member that reacted in every start, or in effect in its lowest structure, is missing. Reactions weren't searched for and no barrier was calculated, so a member with no remark on a lower product may be only metastable too. Members can also differ in their cell, as each one's coverage shows, and unlike surfaces in their slab's thickness and in how fully they're ended. The methods beyond DFT are single points on r²SCAN+rVV10's structures. The RPA takes the whole slab and PBEsol's orbitals, and rSE adds renormalised single excitations. A CCSD(T)-corrected value is RPA+rSE's on the slab, or failing that r²SCAN+rVV10's, plus CCSD(T)'s difference from it on a capped cluster."], "members": [{"member": "bare monoclinic HfO₂(-111)", "note": "0.8 per nm²; Si bonded to the surface's O at 1.73 Å; the search also met a lower product of a reaction, at -0.92 eV in r²SCAN+rVV10; in r²SCAN+rVV10 its class is unchecked against measurements; in RPA+rSE its class is unchecked against measurements", "RPA+rSE": -0.72, "RPA": -0.53, "r²SCAN+rVV10": -0.8, "rev-vdW-DF2": -0.51, "RPBE-D3": -0.36, "HSE06-D3": -0.94, "ωB97M-V": -0.79}, {"member": "bare monoclinic HfO₂(001)", "note": "0.9 per nm²; Si bonded to the surface's O at 1.68 Å, with 1 Hf–O bond of the slab opened; counted from a metastable form of the clean slab; the search also met a lower product of a reaction, at -1.99 eV in r²SCAN+rVV10; in r²SCAN+rVV10 its class is unchecked against measurements; in RPA+rSE its class is unchecked against measurements", "RPA+rSE": -1.49, "RPA": -1.34, "r²SCAN+rVV10": -1.62, "rev-vdW-DF2": -1.21, "RPBE-D3": -0.99, "HSE06-D3": -1.75, "ωB97M-V": -1.51}], "agreement": {"margin": 0.05, "all methods": {"on_each_member's_sign": {"agree": 2, "disagree": 0}, "on_each_pair's_order": {"agree": 1, "disagree": 0}}, "RPA against RPA+rSE": {"on_each_member's_sign": {"agree": 2, "disagree": 0}, "on_each_pair's_order": {"agree": 1, "disagree": 0}, "mean_difference": 0.17, "mean_absolute_difference_as_percent_of_the_mean_size": 15.4, "mean_absolute_difference_in_changes_between_members_as_percent_of_their_mean_size": 5.2}, "r²SCAN+rVV10 against RPA+rSE": {"on_each_member's_sign": {"agree": 2, "disagree": 0}, "on_each_pair's_order": {"agree": 1, "disagree": 0}, "mean_difference": -0.105, "mean_absolute_difference_as_percent_of_the_mean_size": 9.5, "mean_absolute_difference_in_changes_between_members_as_percent_of_their_mean_size": 6.5}, "rev-vdW-DF2 against RPA+rSE": {"on_each_member's_sign": {"agree": 2, "disagree": 0}, "on_each_pair's_order": {"agree": 1, "disagree": 0}, "mean_difference": 0.245, "mean_absolute_difference_as_percent_of_the_mean_size": 22.2, "mean_absolute_difference_in_changes_between_members_as_percent_of_their_mean_size": 9.1}, "RPBE-D3 against RPA+rSE": {"on_each_member's_sign": {"agree": 2, "disagree": 0}, "on_each_pair's_order": {"agree": 1, "disagree": 0}, "mean_difference": 0.43, "mean_absolute_difference_as_percent_of_the_mean_size": 38.9, "mean_absolute_difference_in_changes_between_members_as_percent_of_their_mean_size": 18.2}, "HSE06-D3 against RPA+rSE": {"on_each_member's_sign": {"agree": 2, "disagree": 0}, "on_each_pair's_order": {"agree": 1, "disagree": 0}, "mean_difference": -0.24, "mean_absolute_difference_as_percent_of_the_mean_size": 21.7, "mean_absolute_difference_in_changes_between_members_as_percent_of_their_mean_size": 5.2}, "ωB97M-V against RPA+rSE": {"on_each_member's_sign": {"agree": 2, "disagree": 0}, "on_each_pair's_order": {"agree": 1, "disagree": 0}, "mean_difference": -0.045, "mean_absolute_difference_as_percent_of_the_mean_size": 4.1, "mean_absolute_difference_in_changes_between_members_as_percent_of_their_mean_size": 6.5}}}]}